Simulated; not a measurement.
{"formula": "Y6NiSi2S14", "space_group": "P3", "property": "Bader charges", "method": {"name": "r²SCAN, with Bader's analysis of the density", "program": "our DFT code", "known_error": "In our tests on over 100 crystals, our DFT code's and VASP's mean charges of an element differed by 0.01 e in the median, and by about 0.3 e at most, in perchlorates, where our DFT code's match a calculation with all the electrons."}, "notes": ["Sites are numbered by element in the order of the structure's list, and are given only where an element's atoms differ by 0.05 e or more.", "A Bader charge is not an oxidation state: in a salt it's usually smaller, and in an alloy it also counts how the atoms share the space.", "Our own script averages the atoms' charges, and gives any maximum of the density on a bond between two like atoms of a non-metal or metalloid to those atoms.", "The remaining notes are on the crystal's structure and ground state.", "r²SCAN can choose the wrong magnetic order, or give one to a crystal that really has none."], "caution": "The crystal's structure or ground state is in some doubt; see the notes after the results.", "structure": {"cell": {"a": 9.803, "c": 5.69}, "sites": [["Y", "3d", 0.1309, 0.3555, 0], ["Y", "3d", 0.3572, 0.2266, 0.4992], ["Ni", "1a", 0, 0, 0.2883], ["Si", "1b", "1/3", "2/3", 0.41], ["Si", "1c", "2/3", "1/3", 0.9167], ["S", "1b", "1/3", "2/3", 0.7787], ["S", "1c", "2/3", "1/3", 0.285], ["S", "3d", 0.0898, 0.2456, 0.5212], ["S", "3d", 0.1052, 0.5818, 0.2625], ["S", "3d", 0.2426, 0.1508, 0.0491], ["S", "3d", 0.5222, 0.1053, 0.769]], "relaxed_in": "r²SCAN", "starting_structure": "a guess, made by putting other elements into another crystal's structure, and relaxing or resizing it with learned potentials"}, "values": {"mean_charges_e": {"Y": 2.05, "Ni": 0.83, "Si": 2.72, "S": -1.33}, "charges_of_unlike_sites_e": {"S1": -1.41, "S2": -1.41, "S3": -1.26, "S4": -1.38, "S5": -1.24, "S6": -1.38}, "mean_basin_volumes_Å3": {"Y": 14.4, "Ni": 10.7, "Si": 5.3, "S": 26.1}}, "ground_state": {"method": "r²SCAN", "program": "our DFT code", "energy_above_hull_meV_per_atom": 0, "magnetic_order": "ferromagnetic", "kind_of_order_is_decided_in_this_method": false}, "notes_on_the_results": {"notes": ["The remaining notes are on the crystal's structure and ground state.", "The magnetic order is undecided, since the lowest states are too close to rank with confidence.", "The gap depends on the order: in r²SCAN and on the same k-points, another state, with opposed spins and no net moment, has a gap that is 0.06 eV wider.", "Without a U, the gap in r²SCAN of a compound with moments on an open d shell can be several times too narrow."]}, "run_times": {"this_property": ["Our DFT code, r²SCAN single point with Bader charges (23 atoms, 112 k-points, spin-polarised): 60 s on 16 vCPUs (AMD EPYC)."]}}